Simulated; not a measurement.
{"formula": "La3(TeO6)(BO3)", "space_group": "P6_3", "property": "phonon spectrum", "method": {"name": "harmonic phonons by finite displacements in r²SCAN", "program": "The DFT code for the forces and phonopy 4.13 for the interpolation, with our own scripts for the force constants and sums", "known_error": "In our tests of r²SCAN on insulators without moments, the highest optical frequency at Γ, without any longitudinal shift, was typically 1.3% from the measured one (91 crystals) and the entropy at 298 K 1.2% (62), with nine in ten within about 6 and 4%, but one soft polar mode was 30% too low."}, "notes": ["The force constants are from frozen waves at 4 distinct wavevectors, on a superlattice that is at least 11 Å across.", "The LO–TO splitting is from Born charges and ε∞ found by perturbation theory with r²SCAN.", "The optical frequencies at Γ are without the shift of the longitudinal modes.", "The sums over the modes are given whether or not the crystal survives to each temperature, and leave out anharmonicity and thermal expansion.", "An instability between the calculated wavevectors could be missed, as could a weak one to a uniform strain.", "The Debye temperature is that of a Debye spectrum with the same mean frequency, and can lie far from the usual one, which rests on the sound waves.", "The dispersion's lines are in the reciprocal axes of the conventional cell, and run from Γ up to the wave that doubles the primitive cell. A point with * is interpolated, which is least sure for the lowest branches, and can make a real mode imaginary. At ζ = 0 the longitudinal modes have their shift for that direction.", "The values leave out spin–orbit coupling.", "The remaining notes are on the crystal's structure and ground state.", "The gap in r²SCAN is typically 20 to 30% too narrow, by our tests."], "structure": {"cell": {"a": 8.929, "c": 5.685}, "sites": [["La", "6c", 0.0729, 0.3523, 0], ["B", "2a", 0, 0, 0.334], ["Te", "2b", "1/3", "2/3", 0.4588], ["O", "6c", 0.0393, 0.1697, 0.3414], ["O", "6c", 0.1365, 0.605, 0.25], ["O", "6c", 0.2236, 0.7579, 0.6541]], "relaxed_in": "r²SCAN", "starting_structure": "a guess, made by putting other elements into another crystal's structure, and relaxing or resizing it with learned potentials"}, "values": {"has_imaginary_modes": false, "highest_frequency_cm-1": 1336, "optical_frequencies_at_gamma_cm-1": [79, 92, 93, 93, 104, 104, 104, 118, 118, 124, 124, 136, 136, 137, 142, 154, 154, 161, 161, 161, 189, 193, 197, 197, 199, 199, 220, 220, 225, 225, 227, 237, 241, 244, 257, 267, 271, 271, 297, 297, 310, 310, 313, 326, 326, 384, 384, 396, 407, 407, 407, 470, 472, 472, 481, 481, 522, 548, 548, 550, 550, 594, 594, 594, 600, 600, 600, 661, 661, 663, 663, 686, 718, 719, 773, 928, 936, 1254, 1254, 1303, 1303], "highest_longitudinal_frequency_at_gamma_cm-1": 1336, "frequencies_at_zone_boundary_cm-1": {"M": [53, 60, 61, 63, 80, 86, 89, 101, 105, 109, 113, 114, 116, 126, 129, 133, 140, 143, 150, 154, 161, 167, 169, 180, 193, 196, 208, 211, 214, 216, 218, 222, 231, 238, 240, 241, 241, 255, 261, 272, 291, 296, 300, 303, 305, 325, 327, 332, 388, 398, 402, 407, 413, 424, 465, 469, 477, 497, 515, 517, 546, 549, 553, 556, 595, 596, 596, 601, 605, 610, 649, 653, 669, 686, 708, 718, 719, 773, 928, 936, 1253, 1255, 1305, 1333], "L": [72, 72, 81, 81, 92, 92, 97, 97, 101, 101, 109, 109, 122, 122, 132, 132, 151, 151, 161, 161, 171, 171, 183, 183, 194, 194, 197, 197, 207, 207, 220, 220, 224, 224, 232, 232, 255, 255, 276, 276, 290, 290, 297, 297, 316, 316, 324, 324, 385, 385, 388, 388, 436, 436, 473, 473, 483, 483, 499, 499, 553, 553, 557, 557, 590, 590, 596, 596, 629, 629, 658, 658, 665, 665, 726, 726, 744, 744, 931, 931, 1275, 1275, 1277, 1277], "A": [79, 79, 82, 82, 97, 97, 98, 98, 98, 98, 115, 115, 122, 122, 140, 140, 141, 141, 152, 152, 176, 176, 176, 176, 190, 190, 196, 196, 211, 211, 217, 217, 223, 223, 226, 226, 261, 261, 290, 290, 294, 294, 294, 294, 313, 313, 320, 320, 382, 382, 391, 391, 444, 444, 461, 461, 483, 483, 505, 505, 551, 551, 552, 552, 595, 595, 600, 600, 624, 624, 652, 652, 671, 671, 725, 725, 750, 750, 932, 932, 1274, 1274, 1274, 1274]}, "dispersion_cm-1": {"(ζ, 0, 0)": {"ζ = 0": [0, 0, 0, 79, 92, 93, 93, 104, 104, 104, 118, 118, 124, 125, 136, 136, 137, 142, 154, 161, 161, 161, 166, 189, 193, 197, 199, 199, 214, 220, 225, 225, 226, 227, 237, 241, 244, 257, 267, 271, 297, 297, 306, 310, 313, 314, 326, 326, 384, 396, 407, 407, 407, 428, 470, 472, 472, 481, 522, 523, 548, 548, 550, 555, 594, 594, 594, 600, 600, 606, 661, 661, 663, 686, 708, 718, 719, 773, 928, 936, 1254, 1254, 1303, 1336], "ζ = 1/4*": [29, 33, 53, 75, 85, 90, 93, 100, 103, 106, 113, 117, 119, 120, 130, 139, 141, 148, 155, 157, 160, 164, 166, 183, 189, 199, 203, 207, 213, 219, 220, 224, 230, 233, 238, 241, 243, 255, 265, 271, 293, 296, 304, 306, 309, 319, 328, 329, 386, 397, 404, 407, 410, 426, 466, 470, 475, 490, 517, 522, 547, 549, 552, 554, 594, 595, 597, 600, 602, 607, 655, 656, 667, 686, 708, 718, 719, 773, 928, 936, 1253, 1254, 1304, 1334], "ζ = 1/2": [53, 60, 61, 63, 80, 86, 89, 101, 105, 109, 113, 114, 116, 126, 129, 133, 140, 143, 150, 154, 161, 167, 169, 180, 193, 196, 208, 211, 214, 216, 218, 222, 231, 238, 240, 241, 241, 255, 261, 272, 291, 296, 300, 303, 305, 325, 327, 332, 388, 398, 402, 407, 413, 424, 465, 469, 477, 497, 515, 517, 546, 549, 553, 556, 595, 596, 596, 601, 605, 610, 649, 653, 669, 686, 708, 718, 719, 773, 928, 936, 1253, 1255, 1305, 1333]}, "(ζ, ζ, 0)": {"ζ = 0": [0, 0, 0, 79, 92, 93, 93, 104, 104, 104, 118, 118, 124, 125, 136, 136, 137, 142, 154, 161, 161, 161, 166, 189, 193, 197, 199, 199, 214, 220, 225, 225, 226, 227, 237, 241, 244, 257, 267, 271, 297, 297, 306, 310, 313, 314, 326, 326, 384, 396, 407, 407, 407, 428, 470, 472, 472, 481, 522, 523, 548, 548, 550, 555, 594, 594, 594, 600, 600, 606, 661, 661, 663, 686, 708, 718, 719, 773, 928, 936, 1254, 1254, 1303, 1336], "ζ = 1/3*": [55, 55, 65, 69, 69, 75, 98, 107, 107, 111, 112, 112, 121, 121, 131, 135, 135, 150, 150, 153, 163, 163, 165, 175, 189, 201, 201, 212, 216, 216, 225, 225, 227, 239, 240, 240, 240, 256, 256, 289, 289, 292, 299, 299, 300, 328, 329, 329, 390, 400, 400, 406, 418, 418, 469, 470, 470, 505, 513, 513, 547, 547, 552, 557, 595, 595, 601, 601, 608, 608, 642, 662, 662, 686, 708, 718, 718, 773, 928, 936, 1254, 1254, 1319, 1319], "ζ = 1/2": [53, 60, 61, 63, 80, 86, 89, 101, 105, 109, 113, 114, 116, 126, 129, 133, 140, 143, 150, 154, 161, 167, 169, 180, 193, 196, 208, 211, 214, 216, 218, 222, 231, 238, 240, 241, 241, 255, 261, 272, 291, 296, 300, 303, 305, 325, 327, 332, 388, 398, 402, 407, 413, 424, 465, 469, 477, 497, 515, 517, 546, 549, 553, 556, 595, 596, 596, 601, 605, 610, 649, 653, 669, 686, 708, 718, 719, 773, 928, 936, 1253, 1255, 1305, 1333]}, "(0, 0, ζ)": {"ζ = 0": [0, 0, 0, 79, 92, 93, 93, 104, 104, 104, 118, 118, 124, 124, 136, 136, 137, 146, 154, 154, 161, 161, 188, 189, 197, 197, 198, 199, 199, 220, 220, 225, 225, 227, 237, 241, 249, 267, 271, 271, 280, 297, 297, 310, 310, 313, 326, 326, 384, 384, 407, 407, 407, 466, 472, 472, 481, 481, 489, 522, 548, 548, 550, 550, 594, 594, 600, 600, 600, 628, 661, 661, 663, 663, 699, 718, 756, 773, 928, 937, 1254, 1254, 1303, 1303], "ζ = 1/4*": [43, 46, 75, 91, 92, 97, 98, 98, 100, 106, 108, 114, 117, 126, 134, 138, 140, 150, 152, 154, 166, 171, 174, 189, 191, 194, 199, 202, 202, 211, 222, 224, 225, 226, 229, 233, 253, 265, 279, 279, 283, 299, 302, 303, 304, 317, 324, 325, 380, 385, 392, 406, 420, 460, 461, 470, 479, 487, 494, 517, 544, 548, 553, 554, 588, 598, 601, 606, 609, 630, 644, 662, 664, 673, 709, 721, 751, 766, 929, 935, 1259, 1259, 1293, 1293], "ζ = 1/2": [79, 79, 82, 82, 97, 97, 98, 98, 98, 98, 115, 115, 122, 122, 140, 140, 141, 141, 152, 152, 176, 176, 176, 176, 190, 190, 196, 196, 211, 211, 217, 217, 223, 223, 226, 226, 261, 261, 290, 290, 294, 294, 294, 294, 313, 313, 320, 320, 382, 382, 391, 391, 444, 444, 461, 461, 483, 483, 505, 505, 551, 551, 552, 552, 595, 595, 600, 600, 624, 624, 652, 652, 671, 671, 725, 725, 750, 750, 932, 932, 1274, 1274, 1274, 1274]}}, "density_of_states": {"bin_width_cm-1": 100, "percent_of_modes": [9, 23, 19, 10, 8, 11, 8, 5, 0, 2, 0, 0, 4, 1]}, "mean_frequency_cm-1": 389, "mean_frequency_by_element_cm-1": {"La": 137, "B": 902, "Te": 257, "O": 431}, "debye_temperature_of_the_mean_frequency_K": 747, "widest_gap_cm-1": 316, "branch_groups": [{"branches": 48, "range_cm-1": [0, 332], "kinetic_energy_percent": {"O": 52, "La": 37}}, {"branches": 12, "range_cm-1": [380, 523], "kinetic_energy_percent": {"O": 89}}, {"branches": 4, "range_cm-1": [544, 567], "kinetic_energy_percent": {"O": 96}}, {"branches": 6, "range_cm-1": [588, 630], "kinetic_energy_percent": {"O": 92}}, {"branches": 4, "range_cm-1": [642, 686], "kinetic_energy_percent": {"O": 87}}, {"branches": 4, "range_cm-1": [699, 773], "kinetic_energy_percent": {"O": 66, "B": 32}}, {"branches": 2, "range_cm-1": [928, 937], "kinetic_energy_percent": {"O": 100}}, {"branches": 4, "range_cm-1": [1253, 1336], "kinetic_energy_percent": {"B": 74, "O": 26}}], "zero_point_energy_meV_per_atom": 72.4, "vibrational_free_energy_meV_per_atom": {"50 K": 72, "100 K": 70, "200 K": 60, "298 K": 43, "600 K": -45, "1000 K": -217}, "vibrational_entropy_J_per_K_mol_atoms": {"50 K": 1.5, "100 K": 5.6, "200 K": 13.7, "298 K": 20.4, "600 K": 34.9, "1000 K": 46.9}, "isochoric_heat_capacity_J_per_K_mol_atoms": {"50 K": 3.4, "100 K": 8.5, "200 K": 15.0, "298 K": 18.5, "600 K": 22.6, "1000 K": 24.0}, "isochoric_specific_heat_at_298_K_J_per_g_K": 0.37, "mean_on_site_force_constant_N_per_m": {"La": 192, "B": 625, "Te": 727, "O": 229}, "rms_displacement_along_one_axis_at_298_K_Å": {"La": 0.071, "B": 0.077, "Te": 0.062, "O": 0.093}, "rms_displacement_along_one_axis_at_0_K_Å": {"La": 0.033, "B": 0.052, "Te": 0.029, "O": 0.059}, "rms_displacement_by_axis_at_298_K_Å": {"La": {"c": 0.069, "perpendicular to c": 0.072}, "B": {"c": 0.077, "perpendicular to c": 0.076}, "Te": {"c": 0.061, "perpendicular to c": 0.063}, "O": {"c": 0.094, "perpendicular to c": 0.093}}}, "ground_state": {"method": "r²SCAN", "program": "dft", "energy_above_hull_meV_per_atom": 0, "magnetic_order": "none"}, "notes_on_the_results": {"notes": ["The zone's boundary is listed only where a wave doubles the cell. The softest mode there has 67% of its kinetic energy on La, 19% on O and 12% on Te, and moves the atoms mostly perpendicular to c."]}, "run_times": {"this_property": ["r²SCAN single point (28 atoms, 48 k-points): 30 s on 4 vCPUs (AMD EPYC).", "r²SCAN single point, 126 runs: from 12 s (28 atoms, 48 k-points) to 37 s (56 atoms, 24 k-points) on 16 vCPUs (AMD EPYC), summing to 55 min.", "r²SCAN DFPT permittivity and Born charges with their ground state (28 atoms, 36 k-points, further k-points of its own for the field's response): 22 s on 16 vCPUs (AMD EPYC).", "phonopy, phonon spectrum and thermal properties from given force constants (28 atoms): 5 s on 4 vCPUs (AMD EPYC).", "phonopy, phonon density of states from given force constants (28 atoms): 3 s on 4 vCPUs (AMD EPYC).", "phonopy, phonon dispersion from given force constants (28 atoms): 2 s on 4 vCPUs (AMD EPYC).", "Together these used 15 vCPU-hours."]}}